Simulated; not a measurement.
{"series": "Wet etching by F⁻, with 3 further water molecules: MO(OH)₂–NHMO(OH)₂", "what_changes": "the element M", "about": "These values are gathered from the members' own records, and the series may have further members that aren't given here. A pair of members is compared in the methods that have both. The methods disagree on it if two put it in opposite orders, each by more than any stated margin, and it's otherwise too close to tell if one is within that margin. Signs are counted likewise. A percentage is null where the mean size is within the margin. Agreement between methods doesn't show that they're right.", "quantities": [{"quantity": "the free-energy barrier at 25 °C, in kJ/mol, as the largest rise from the separate reactants, their complex or an intermediate", "methods_and_checks": ["Each cluster is a free molecule, whose name gives the bond that breaks after a dash, or as atoms 1 and 2 of its SMILES, and one step's rate isn't a film's etch rate. The functionals' values are def2-TZVPD single points by PySCF 2.15.1, in SMD water unless another continuum is named, on B3LYP-D4's structures, which a learned potential proposed, and with B3LYP-D4's vibrations. Any CCSD(T) is Psi4 1.11's DLPNO, with MP2's correction to the basis limit and ωB97M-V's solvation. The separate reactants are the cluster alone, and the etchant with its waters, each at 1 mol/L but for water, which is pure. Every method's barrier is along the path whose top is the lowest found by ωB97M-V, though it may start from a minimum beside that path, and every method's highest free energy is on that same path, which needn't be the lowest by the other methods. These calculations missed their check against measurements. ωB97M-V's barriers are 13 kJ/mol (17%) off on average for molecules in water, and order 49 of 53 clearly different pairs rightly, but its differences are about as far off as the measured ones are large. Against films' etch rates it's 27 kJ/mol (30%) off for Si, Ge and their compounds, and 44 (54%) too low for metals' oxides. It orders only 24 of 35 clear pairs of films rightly, and wrongly makes nitride faster than silica in dilute HF, and Ge slower than Si in H₂O₂.", "A metal starts with at most four neighbours here, fewer than it has in many solids, and so may react far more easily than its film. Its levels include its uptake of water, which is taken to be fast, so they aren't like for like with a nonmetal's. It can take up only the case's own few waters, which it shares with any second metal, so it may still have too few."], "members": [{"member": "NbO(OH)₂–NHNbO(OH)₂", "note": "Binding first.", "ωB97M-V": 24.5, "PBE0-D3(BJ)": 28.6, "r²SCAN-D4": 26.5, "LC-ωPBE-D3(BJ)": 28.1, "ωB97M-V in C-PCM": 16.1}, {"member": "TaO(OH)₂–NHTaO(OH)₂", "note": "Binding first.", "ωB97M-V": 40.8, "PBE0-D3(BJ)": 36.2, "r²SCAN-D4": 35.6, "LC-ωPBE-D3(BJ)": 44.0, "ωB97M-V in C-PCM": 42.8}], "agreement": {"margin": 4.0, "all methods": {"on_each_member's_sign": {"agree": 2, "disagree": 0}, "on_each_pair's_order": {"agree": 1, "disagree": 0}}, "PBE0-D3(BJ) against ωB97M-V": {"on_each_member's_sign": {"agree": 2, "disagree": 0}, "on_each_pair's_order": {"agree": 1, "disagree": 0}, "mean_difference": -0.25, "mean_absolute_difference_as_percent_of_the_mean_size": 13.3, "mean_absolute_difference_in_changes_between_members_as_percent_of_their_mean_size": 53.4}, "r²SCAN-D4 against ωB97M-V": {"on_each_member's_sign": {"agree": 2, "disagree": 0}, "on_each_pair's_order": {"agree": 1, "disagree": 0}, "mean_difference": -1.6, "mean_absolute_difference_as_percent_of_the_mean_size": 11.0, "mean_absolute_difference_in_changes_between_members_as_percent_of_their_mean_size": 44.2}, "LC-ωPBE-D3(BJ) against ωB97M-V": {"on_each_member's_sign": {"agree": 2, "disagree": 0}, "on_each_pair's_order": {"agree": 1, "disagree": 0}, "mean_difference": 3.4, "mean_absolute_difference_as_percent_of_the_mean_size": 10.4, "mean_absolute_difference_in_changes_between_members_as_percent_of_their_mean_size": 2.5}, "ωB97M-V in C-PCM against ωB97M-V": {"on_each_member's_sign": {"agree": 2, "disagree": 0}, "on_each_pair's_order": {"agree": 1, "disagree": 0}, "mean_difference": -3.2, "mean_absolute_difference_as_percent_of_the_mean_size": 15.9, "mean_absolute_difference_in_changes_between_members_as_percent_of_their_mean_size": 63.8}}}, {"quantity": "the path's highest free energy above the separate reactants at 25 °C, in kJ/mol", "methods_and_checks": ["Each cluster is a free molecule, whose name gives the bond that breaks after a dash, or as atoms 1 and 2 of its SMILES, and one step's rate isn't a film's etch rate. The functionals' values are def2-TZVPD single points by PySCF 2.15.1, in SMD water unless another continuum is named, on B3LYP-D4's structures, which a learned potential proposed, and with B3LYP-D4's vibrations. Any CCSD(T) is Psi4 1.11's DLPNO, with MP2's correction to the basis limit and ωB97M-V's solvation. The separate reactants are the cluster alone, and the etchant with its waters, each at 1 mol/L but for water, which is pure. Every method's barrier is along the path whose top is the lowest found by ωB97M-V, though it may start from a minimum beside that path, and every method's highest free energy is on that same path, which needn't be the lowest by the other methods. These calculations missed their check against measurements. ωB97M-V's barriers are 13 kJ/mol (17%) off on average for molecules in water, and order 49 of 53 clearly different pairs rightly, but its differences are about as far off as the measured ones are large. Against films' etch rates it's 27 kJ/mol (30%) off for Si, Ge and their compounds, and 44 (54%) too low for metals' oxides. It orders only 24 of 35 clear pairs of films rightly, and wrongly makes nitride faster than silica in dilute HF, and Ge slower than Si in H₂O₂.", "A metal starts with at most four neighbours here, fewer than it has in many solids, and so may react far more easily than its film. Its levels include its uptake of water, which is taken to be fast, so they aren't like for like with a nonmetal's. It can take up only the case's own few waters, which it shares with any second metal, so it may still have too few."], "members": [{"member": "NbO(OH)₂–NHNbO(OH)₂", "ωB97M-V": -57.7, "PBE0-D3(BJ)": -34.4, "r²SCAN-D4": -61.0, "LC-ωPBE-D3(BJ)": -55.3, "ωB97M-V in C-PCM": -92.9}, {"member": "TaO(OH)₂–NHTaO(OH)₂", "ωB97M-V": -83.3, "PBE0-D3(BJ)": -59.1, "r²SCAN-D4": -82.7, "LC-ωPBE-D3(BJ)": -82.1, "ωB97M-V in C-PCM": -119.1}], "agreement": {"margin": 4.0, "all methods": {"on_each_member's_sign": {"agree": 2, "disagree": 0}, "on_each_pair's_order": {"agree": 1, "disagree": 0}}, "PBE0-D3(BJ) against ωB97M-V": {"on_each_member's_sign": {"agree": 2, "disagree": 0}, "on_each_pair's_order": {"agree": 1, "disagree": 0}, "mean_difference": 23.8, "mean_absolute_difference_as_percent_of_the_mean_size": 33.7, "mean_absolute_difference_in_changes_between_members_as_percent_of_their_mean_size": 3.5}, "r²SCAN-D4 against ωB97M-V": {"on_each_member's_sign": {"agree": 2, "disagree": 0}, "on_each_pair's_order": {"agree": 1, "disagree": 0}, "mean_difference": -1.35, "mean_absolute_difference_as_percent_of_the_mean_size": 2.8, "mean_absolute_difference_in_changes_between_members_as_percent_of_their_mean_size": 15.2}, "LC-ωPBE-D3(BJ) against ωB97M-V": {"on_each_member's_sign": {"agree": 2, "disagree": 0}, "on_each_pair's_order": {"agree": 1, "disagree": 0}, "mean_difference": 1.8, "mean_absolute_difference_as_percent_of_the_mean_size": 2.6, "mean_absolute_difference_in_changes_between_members_as_percent_of_their_mean_size": 4.7}, "ωB97M-V in C-PCM against ωB97M-V": {"on_each_member's_sign": {"agree": 2, "disagree": 0}, "on_each_pair's_order": {"agree": 1, "disagree": 0}, "mean_difference": -35.5, "mean_absolute_difference_as_percent_of_the_mean_size": 50.4, "mean_absolute_difference_in_changes_between_members_as_percent_of_their_mean_size": 2.3}}}]}